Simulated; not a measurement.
{"formula": "VWB3", "space_group": "Cmcm", "property": "orbital make-up of the electronic states", "method": {"name": "r²SCAN, with Löwdin's projections of the states", "program": "our DFT code", "known_error": "In our tests on 61 crystals, our DFT code and VASP agreed within 0.05 eV on a centre and 1 point on a share nine times in ten, but another choice of orbitals often changes a share by 10 to 60% of itself, and typically moves a centre by 0.1 eV, or by 0.3 for an early metal's d and 0.7 for a metal's p."}, "notes": ["Our DFT code projects the states on free atoms' orbitals, made orthogonal by Löwdin's method, and our own script averages over energy, so counts and shares are approximate.", "A shell's centre is the mean energy of the middle 80% of its filled states, over all its element's atoms, and its marks are the means around their 10% and 90% points. Its count includes its share of the bonds, so a formally empty shell has one too.", "Energies are from the Fermi level, and states are counted down to −17 eV. A shell may have gaps between its marks, so its centre is a mean and needn't be a level. Weight in a distant band can pull a mark far out, and the centre too.", "Densities of states are of both spins, and are converged to about 5%, except beside narrow peaks and in dips. Those at the Fermi level are averaged over about 0.1 eV, so beside a steep edge they take in its tail.", "The rest of the states lies in shells that aren't named, such as most elements' outer s, or in no orbital, as between the atoms. Most metals' empty p shells aren't projected on, so their neighbours' counts and shares take in part of that weight.", "These states are calculated without spin–orbit coupling, which would split W 5d."], "values": {"filled_shells": {"V 3d": {"electrons_per_atom": 3.9, "centre_eV": -3.25, "lower_mark_eV": -7.9, "upper_mark_eV": -0.4}, "W 5d": {"electrons_per_atom": 4.9, "centre_eV": -4.44, "lower_mark_eV": -8.7, "upper_mark_eV": -1.0}, "B 2p": {"electrons_per_atom": 2.6, "centre_eV": -6.29, "lower_mark_eV": -11.0, "upper_mark_eV": -3.3}}, "states_at_the_fermi_level_per_eV_per_atom": 0.36, "mean_states_per_eV_per_atom_in_ranges_from_the_fermi_level": {"−1.5 to 0 eV": 0.27, "−0.3 to 0 eV": 0.33, "0 to 0.3 eV": 0.39, "0 to 1.5 eV": 0.61}, "shares_at_the_fermi_level_percent": {"V 3d": 59, "W 5d": 28, "B 2p": 11, "the rest": 2}, "states_at_the_fermi_level_per_eV_per_atom_of_its_element": {"V 3d": 1.07, "W 5d": 0.51, "B 2p": 0.064}}, "structure": {"cell": {"a": 3.091, "b": 18.887, "c": 3.029}, "sites": [["V", "4c", 0, 0.0692, 0.25], ["W", "4c", 0, 0.7979, 0.25], ["B", "4c", 0, 0.3869, 0.25], ["B", "4c", 0, 0.4779, 0.25], ["B", "4c", 0, 0.6634, 0.25]], "relaxed_in": "r²SCAN", "starting_structure": "a guess, made by putting other elements into a structure that a learned potential had relaxed, and scaling its cell"}, "ground_state": {"method": "r²SCAN", "program": "our DFT code", "energy_above_hull_meV_per_atom": 23, "magnetic_order": "none"}, "notes_on_the_results": {"notes": ["Within 1.5 eV of the Fermi level the density of states, per eV and atom and averaged over about 0.1 eV, is highest (0.84) at +1.10 eV. Within 1.5 eV of the Fermi level it is lowest (0.099) at the lower end of that range."]}, "run_times": {"this_property": ["Our DFT code, r²SCAN single point with density of states (10 atoms, 12×12×12 k-mesh, 9,702-point k-mesh for the density of states): 31 s on 16 vCPUs (AMD EPYC)."]}}